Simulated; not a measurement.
{"property": "local vibrational modes of a defect", "host": "β-Si₃N₄", "formula": "Si3N4", "defect": "Al on a site of Si", "symbol": "Al_Si", "charge": "-1", "space_group_of_the_host": "P6_3/m", "series": ["Local modes of an atom on a site of Si in β-Si₃N₄", "Local modes of Al_Si in β-Si₃N₄, by charge", "Local modes of Al_Si(-1) across hosts"], "method": "Every value is calculated by DFT, and not measured, in the plane-wave PAW program VASP 6.6.1, and is in the meta-GGA r²SCAN unless it's under another method's name. The cell has 84 sites, on the lattice of r²SCAN in our DFT code, with one mean-value k-point, a cutoff of 500 eV and the PAW files Al, N_GW_new and Si. Its charge has a uniform background, and its forces no correction for that. Each run began with a rough one in PBEsol, from neutral atoms, whose mismatch in charge can set off a BRMIX warning there. The form and spin that it starts from were the lowest at this charge in HSE06, in a search of many sites, shapes and spins in our DFT code, on an earlier build, in which this charge is stable for some Fermi levels. That leaves out states whose carrier spreads into the host's bands. Such a search misses a lower form in about 4% of cases. r²SCAN relaxed that start, and moved the light atom (Al#1) by ±0.02 Å along three axes. The other force constants began as the perfect supercell's in r²SCAN, with guessed springs for new bonds. Those that a local mode needs were then calculated, by further moves along it, until at least 95% of it lay along calculated moves. That analysis is by our own code. To compare methods, the screened hybrid HSE06 and the GGAs PBEsol and RPBE were each set to relax the defect in that cell, and to move one light atom there along its stiffest axis. All keep that one lattice. Each method's own would change its values. There is no dispersion term, spin–orbit coupling, temperature or zero-point expansion of the lattice.", "lab_check": "For modes of heavier atoms, r²SCAN passed a check against 45 measured lines in semiconductors, with none in an oxide. It found no mode for one. Its harmonic values of the rest were 2.0% off on average and 9% at worst, and its changes between defects in one host were 8% off, with the right sign in 269 of the 270 that were over 3%. HSE06 was about 2% off, and PBEsol and RPBE 3 to 4% too low. Over both H and heavier atoms, 45 isotope shifts were 4.6% off. Most of the measured lines were read in abstracts, reviews and tables, and no mode in a gap of the host's bands was among them.", "known_error": "In 95 defects in oxides, nitrides and other crystals with wide gaps, a cell of about twice this size changed local modes by 0.5% on average and 2.6% at most, but for one that relaxed otherwise. A 2×2×2 k-mesh changed those of about 120 defects by 0.2% on average and 3% at most. Harder PAW files at 950 eV changed 115 defects' modes by 0.5% on average and 7% at most. Moving every atom changed three defects' by at most 0.2%. A mode near a band's edge can count as local in one cell and not in another, and one can be missed if it's weakly localised, above all in a gap, or if it lies mostly on a displaced neighbour. Under 1,000 cm⁻¹ HSE06's values, which come from its forces, are now and then rough. ", "definitions": "A local mode here lies outside the perfect crystal's phonon bands (over 1% above their top, or in a gap and 2.5% clear of them), and has at least 30% of its kinetic energy on the light atoms and their neighbours. The defect's other atoms may have modes of their own, which are given apart, and only where they were calculated and lie over 2% above the bands. The point group is that of the atoms within about 3 Å of the defect, to 0.05 Å. Modes that it makes degenerate are given as one, at their mean, since the cell's shape and its k-points can split them, and can lower the point group too. Wavenumbers are harmonic unless they're called anharmonic, and are for each element's commonest isotope. Whether a mode shows in infrared absorption or Raman scattering isn't calculated. A light atom's force constants and own wavenumbers are with every other atom held, along its three principal axes, and aren't lines of a spectrum. Its quartiles are those of the wavenumbers among which its kinetic energy along that axis is shared once all atoms move. Inside the host's bands these are rough, since they rest mostly on the perfect crystal's force constants, and are no sharp lines. A small v is a vacancy.", "structure_in_r²SCAN": {"shape": "One Al lies on a 4-fold site of Si, with 4 N at 1.83 Å.", "point_group": "Cs", "atoms_Å": {"Al#1": "0.000 0.000 0.000", "N#2": "1.444 -1.117 -0.002", "N#3": "-0.028 0.983 1.544", "N#4": "-0.035 0.984 -1.543", "N#5": "-1.475 -1.084 0.002"}, "largest_force_left_eV/Å": 0.004}, "electrons_in_r²SCAN": {"net_spin_μB": 0, "least_gap_within_one_spin_at_the_k_point_eV": 5.42, "energies_of_other_net_spins_above_it_unrelaxed_eV": {"2 μB": 5.48}}, "top_of_the_host's_phonon_bands_in_r²SCAN": "1121 cm⁻¹, from the force constants of a perfect cell of 168 sites. Those lack the long-range field of the longest longitudinal optical waves, which may lie higher, or in a gap. Without that field a gap among the optical bands can also close, and a mode in it then isn't listed.", "local_modes": "In r²SCAN none was found about Al#1, whose motion is shared among the host's own modes, or only weakly localised.", "light_atoms_in_r²SCAN": [{"atom": "Al#1", "neighbours_Å": {"N#2": 1.826, "N#4": 1.83, "N#3": 1.831, "N#5": 1.831}, "principal_axes": [{"axis": "0.01 -0.01 1.00", "force_constant_eV/Å²": 29.2, "own_wavenumber_cm⁻¹": 542, "quartiles_cm⁻¹": [310, 470, 670]}, {"axis": "-0.14 0.99 0.01", "force_constant_eV/Å²": 26.4, "own_wavenumber_cm⁻¹": 516, "quartiles_cm⁻¹": [320, 450, 620]}, {"axis": "0.99 0.14 0.00", "force_constant_eV/Å²": 23.9, "own_wavenumber_cm⁻¹": 490, "quartiles_cm⁻¹": [260, 380, 580]}]}], "own_wavenumber_of_Al#1_along_its_stiffest_axis": {"by_method_cm⁻¹": {"r²SCAN": 542, "HSE06": 539, "PBEsol": 534, "RPBE": 538}, "methods'_range_as_%_of_their_mean": 1.5}, "bonds_by_method_Å": {"mean from Al#1 to N#2, N#4, N#3 and N#5": {"r²SCAN": 1.829, "HSE06": 1.831, "PBEsol": 1.829, "RPBE": 1.828}}, "host_crystal": {"primitive_cell_Å": ["0.0000 0.0000 -2.9061", "3.8027 -6.5865 0.0000", "-7.6055 0.0000 0.0000"], "supercell_matrices": {"84 sites": [[2, 1, 0], [2, -1, -1], [-2, 0, -1]]}}, "run_times": ["r²SCAN relaxation, force constants and local modes, in VASP, in the small cell (84 atoms): 3,478 s on 16 vCPUs (AMD EPYC).", "HSE06 relaxation and displacements, in VASP, in the small cell (84 atoms): 410 s on 16 vCPUs (AMD EPYC).", "PBEsol relaxation and displacements, in VASP, in the small cell (84 atoms): 364 s on 16 vCPUs (AMD EPYC).", "RPBE relaxation and displacements, in VASP, in the small cell (84 atoms): 152 s on 16 vCPUs (AMD EPYC).", "r²SCAN single point at another spin, in VASP, in the small cell (84 atoms): 264 s on 16 vCPUs (Intel Xeon)."]}